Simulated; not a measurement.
{"material": "Cmcm TiSi₂(010) on Imma Zn₂SnO₄(100) [spinel (110)]", "family": "metals on semiconductors and insulators", "design": {"substrate": "Zn2SnO4", "film": "TiSi2 Cmcm", "fit": 1}, "method": "One abrupt interface between two stoichiometric slabs in vacuum, at 0 K, with the film strained to the substrate. Indices are on the axes of each space group's standard setting. Each crystal was relaxed beforehand in r²SCAN+rVV10 in VASP. The learned potential PET-MAD ranked its faces and endings, and with D3 chose the arrangement, and but for magnetic metals and some other magnets set the film's thinning and inner displacements and each slab's far face, which DFT holds as they are. r²SCAN+rVV10 in our DFT code (PAW, 480 eV, dipole correction) relaxed up to 6 Å on each side of the interface, and the same atoms of each slab alone, for up to three pairs of endings. The values are those of the pair with the highest work of separation less the cost of its two cuts, which is the potential's less what the bare slabs gain in DFT. Band edges are those of the unstrained bulk crystals in HSE06, plus any spin–orbit shift from r²SCAN in VASP, lined up by the atoms' potentials in each slab's middle, and followed to the interface along any field there.", "check_against_measurements": {"summary": "The barriers were compared with published measurements on 249 pairs, whatever face was measured and with a pair's two barriers related by its measured gap, and were 0.45 eV off for electrons and 0.53 for holes (root mean square), with the largest misses on wide gaps. Their differences between two substrates under one metal beat predicting none, though for electrons only narrowly without the gaps of over 5 eV, but those between two metals on one substrate didn't: they were 0.44 eV off against 0.38, though 70% of those measured at 0.2 eV or more had the right sign. The works were compared with those of 62 pairs, mostly from liquid drops on ceramics or glass and then raised by 28% (the median by which the solid metals' calculated surface energies exceed their liquids' measured surface tensions), and were 0.76 J/m² too high on average, most of all on nitrides, SiC and diamond, and their differences were worse than predicting none (1.04 against 0.54 J/m²). The dipole is unchecked. Where two metals' barriers were calculated to differ by 0.65 eV or more, the measured difference was typically a third of that, so a ranking of metals is the calculation's, and may not hold in real contacts. The 25 electron barriers that were calculated at 0.6 eV or less, with 1.5 eV or more for holes, were 0.5 eV too low on average. About a fifth of the library was added after this comparison: most of its magnets, ordered alloys and semimetals, every crystal of over 24 atoms, and those with Pr, Nd or a noble gas. Eleven electron barriers with those metals, seven of them Cr's, were then 0.77 eV off, or 0.43 without Cr on BN, which was 2.2 eV too low. Three more were stopped unfinished.", "properties": {"electron barrier": {"bar": "missed, with an error in a change of substrate of 0.63 eV, against a bar of 0.40 and 1.31 for predicting no change", "least_change_taken_as_resolved": "0.65 eV"}, "hole barrier": {"bar": "missed, with an error in a change of substrate of 0.80 eV, against a bar of 0.40 and 1.71 for predicting no change", "least_change_taken_as_resolved": "0.8 eV"}}, "failed": {"a barrier's change between two metals on one substrate": "an error of 0.44 eV, against a bar of 0.40 and 0.38 for predicting no change", "work of separation": "an error in a change of 1.04 J/m², against a bar of 0.45 and 0.54 for predicting no change"}}, "known_limit": "Against measurements of liquid metals on crystals with a gap, this method's works of separation did worse than predicting no change. They are those of ideal, clean faces, and can be many times the measured ones, above all on diamond, SiC and nitrides. Our DFT code often warns that a k-mesh, which is shifted off Γ, lacks the crystal's symmetry. For 107 bulk crystals with that warning, the HSE06 gaps were within 0.1 eV of VASP's. Its effect on the slabs is untested.", "warnings": ["Zn₂SnO₄ is a small ordered cell, which stands for a crystal whose mixed atoms are usually disordered. Its gap and band edges may differ from a random one's by a few tenths of an eV.", "Nothing tests how far the two crystals would react in time, or whether this interface could be grown. Other faces, endings or oxygen contents can give very different values."], "caution": "Some of these results are doubtful; see the notes after them.", "substrate": {"formula": "Zn2SnO4", "space_group": "Imma", "lattice_lengths_A": [5.984, 6.236, 8.66], "face": "(100)", "cells_in_the_ending": 1, "outer_planes_before_relaxing": "ZnO₂, Zn₂Sn₂O₄ at 1.5 Å, Zn₂O₄ at 3.0 Å (the cut goes through a plane of Zn₂O₄, and leaves it partly filled, with ZnO₂)", "on_the_relaxed_bare_face": "each element's outermost atom lies at a depth of 0.0 Å for O, 0.2 Å for Zn and 1.3 Å for Sn", "hse06_gap_eV": 2.82, "r2scan_rvv10_gap_without_spin_orbit_coupling_eV": 1.53, "spin_orbit_coupling_included": true, "bare_ionisation_energy_eV": 7.38, "bare_electron_affinity_eV": 4.56}, "film": {"formula": "TiSi2", "space_group": "Cmcm", "lattice_lengths_A": [3.522, 13.501, 3.563], "face": "(010)", "cells_in_the_ending": 1, "outer_planes_before_relaxing": "Ti, Si at 0.6 Å, Si at 2.2 Å, Ti at 2.8 Å", "on_the_relaxed_bare_face": "each element's outermost atom lies at a depth of 0.0 Å for Si and 0.9 Å for Ti", "note": "The lattice lengths are the unstrained crystal's, and the bare levels the strained film's.", "bare_work_function_eV": 4.01}, "fit": "9 cells of TiSi₂(010) on 2 of Zn₂SnO₄(100), with [30-1] along [011], in 108.0 Å² and 332 atoms; the film is strained by +0.0% and −4.4% in the plane and +1.7% along its normal", "values": {"electron_barrier_eV": -0.21, "hole_barrier_eV": 3.02, "work_of_separation_J_per_m2": 2.24, "shortest_distance_across_A": 1.85, "interface_dipole_eV": -0.34}, "standard_errors": {"electron_barrier_eV": 0.21, "hole_barrier_eV": 0.21, "interface_dipole_eV": 0.21}, "definitions": {"electron_barrier_eV": "The substrate's conduction edge less the Fermi level.", "hole_barrier_eV": "The Fermi level less the substrate's valence edge.", "work_of_separation_J_per_m2": "The energy to part the interface into two relaxed slabs, with the film still strained.", "shortest_distance_across_A": "The shortest distance between an atom of the substrate and one of the film.", "interface_dipole_eV": "How far joining raises the film's levels against the substrate's, from where a common vacuum level puts them.", "standard_errors": "Rough allowances for tied endings, a field in a slab, charge in r²SCAN's bands or a semimetal's gap on the k-mesh. They aren't statistical, and leave out the method's own error."}, "search": ["the learned potential PET-MAD, with D3's dispersion, relaxed 72 placings of 6 pairs of endings, and has a work of separation of 2.34 J/m² for this one", "Zn₂SnO₄ ends, before relaxing and in one cell of its face, in ZnO₂, Zn₂Sn₂O₄ at 1.5 Å, Zn₂O₄ at 3.0 Å (the cut goes through a plane of Zn₂O₄, and leaves it partly filled, with ZnO₂)", "TiSi₂ ends, before relaxing and in one cell of its face, in Ti, Si at 0.6 Å, Si at 2.2 Å, Ti at 2.8 Å", "Zn₂SnO₄'s indices are on its ordered cell's axes, and its (100) is the (110) face of its parent spinel"], "other_endings": ["in the same DFT with Zn₂SnO₄ ending in ZnSnO₂, Zn₂O₄ at 1.5 Å, Zn₂Sn₂O₄ at 3.0 Å (the cut goes through a plane of Zn₂Sn₂O₄, and leaves it partly filled, with ZnSnO₂), which ranks 0.26 J/m² behind: electron barrier 0.59 eV, hole barrier 2.23 eV, dipole −1.41 eV and work of separation 2.11 J/m², with a bare ionisation energy of 7.65 eV for Zn₂SnO₄ and Ti–O nearest across (its joined cell's furthest atom, of O, moved 1.46 Å; less sure, for a rearranged joined cell and a rearranged bare slab)", "in the same DFT with Zn₂SnO₄ ending in ZnSnO₂, Zn₂O₄ at 1.5 Å, Zn₂Sn₂O₄ at 3.0 Å (the cut goes through a plane of Zn₂Sn₂O₄, and leaves it partly filled, with ZnSnO₂) and TiSi₂ ending in Si, Ti at 0.6 Å, Si₂ at 2.6 Å, which ranks 0.40 J/m² behind: electron barrier 0.79 eV, hole barrier 2.03 eV, dipole −1.39 eV and work of separation 1.73 J/m², with a bare ionisation energy of 7.65 eV for Zn₂SnO₄, a bare work function of 4.23 eV for TiSi₂ and Si–O nearest across (its joined cell's furthest atom, of O, moved 0.93 Å)"], "bonding": "shortest distance across 1.85 Å (Ti–O, the film's atom first); contacts within 1.17 times their covalent radii and 0.7 Å of both atoms' shortest: Ti–O 9.3 per nm² at 1.85–2.57 Å, Si–Zn 1.9 per nm² at 2.49–2.69 Å, Ti–Zn 5.6 per nm² at 2.52–2.91 Å", "structure": {"cell_A": [[6.236, 8.66, 0.0], [-6.236, 8.66, 0.0], [0.0, 0.0, 50.4]], "symbols": "Zn O O Zn Zn Sn Sn O O O O O O Zn Zn O O Zn Zn Sn Sn O O O O O O Zn Zn O O Zn Zn Sn Sn O O O O O O Zn Zn O O Zn Zn Sn Sn O O O O O O Zn Zn O O Zn Zn Sn Sn O O O O O O Zn Zn O O Zn Zn Sn Sn O O O O O O Zn Zn O O Zn Zn Sn Sn O O O O O O Zn Zn O O Zn Zn Sn Sn O O O O O O Zn Zn O O Zn Zn Sn Sn O O O O O O Zn Zn O O Zn Zn Sn Sn O O O O O O Zn Zn O O Zn Zn Sn Sn O O O O O O Zn Zn O O Zn Zn Sn Sn O O O O O O Zn Zn O O Zn Zn Sn Sn O O O O O O Zn Zn O O Zn Zn Sn Sn O O O O O O Zn Zn O O Zn Zn Sn Sn O O O O O O Zn Zn O O Zn Zn Sn Sn O O O O O O Zn Si Si Ti Si Si Ti Si Si Ti Si Si Ti Si Si Ti Si Si Ti Si Si Ti Si Si Ti Si Si Ti Si Si Ti Si Si Ti Si Si Ti Si Si Ti Si Si Ti Si Si Ti Si Si Ti Si Si Ti Si Si Ti Si Si Ti Si Si Ti Si Si Ti Si Si Ti Si Si Ti Si Si Ti Si Si Ti Si Si Ti Si Si Ti Si Si Ti Si Si Ti Si Si Ti Si Si Ti Si Si Ti Si Si Ti Si Si Ti Si Si Ti Si Si Ti", "substrate_atoms": 224, "positions_from_the_learned_potential_A": [[4.68, 6.55, 6.95], [4.68, 8.45, 6.75], [-4.68, 8.48, 6.79], [1.56, 5.75, 8.54], [-1.56, 11.49, 8.62], [0.04, 0.07, 8.03], [-3.16, 8.73, 8.03], [0.08, 2.07, 8.26], [-0.11, 15.16, 8.17], [-3.2, 10.73, 8.26], [3.23, 6.5, 8.17], [-4.68, 8.6, 9.55], [4.68, 8.62, 9.5], [-4.68, 10.8, 9.61], [4.68, 6.6, 9.78], [1.56, 4.32, 9.83], [-1.56, 13.03, 9.83], [-1.56, 9.83, 11.14], [1.56, 7.49, 11.18], [-3.12, 12.98, 11.22], [-0.0, 4.32, 11.22], [3.21, 6.37, 11.21], [-3.22, 10.94, 11.21], [-0.09, 15.03, 11.21], [0.1, 2.28, 11.21], [-1.56, 13.0, 12.61], [1.56, 4.32, 12.61], [4.68, 6.49, 12.7], [1.56, 2.16, 12.7], [4.68, 8.65, 12.8], [-4.68, 8.67, 12.8], [1.56, 5.55, 14.2], [-1.56, 11.77, 14.2], [-0.0, 0.0, 14.2], [-3.12, 8.66, 14.2], [0.11, 2.04, 14.2], [-0.11, 15.28, 14.2], [-3.22, 10.7, 14.2], [3.22, 6.62, 14.2], [-4.68, 8.67, 15.6], [4.68, 8.65, 15.6], [1.56, 2.16, 15.7], [4.68, 6.49, 15.7], [1.56, 4.32, 15.79], [-1.56, 13.0, 15.79], [-1.56, 9.88, 17.19], [1.56, 7.44, 17.19], [3.12, 4.33, 17.19], [-0.0, 4.33, 17.19], [3.22, 6.37, 17.19], [-3.22, 10.95, 17.19], [-0.11, 15.03, 17.19], [0.11, 2.29, 17.19], [-1.56, 13.0, 18.59], [1.56, 4.32, 18.59], [4.68, 6.49, 18.69], [1.56, 2.16, 18.69], [4.68, 8.65, 18.78], [-4.68, 8.67, 18.78], [1.56, 5.55, 20.18], [-1.56, 11.77, 20.18], [-0.0, 0.0, 20.18], [-3.12, 8.66, 20.18], [0.11, 2.04, 20.18], [-0.11, 15.28, 20.18], [-3.22, 10.7, 20.18], [3.22, 6.62, 20.18], [-4.68, 8.67, 21.58], [4.68, 8.65, 21.58], [1.56, 2.16, 21.68], [4.68, 6.49, 21.68], [1.56, 4.32, 21.78], [-1.56, 13.0, 21.78], [-1.56, 9.88, 23.18], [1.56, 7.44, 23.18], [3.12, 4.33, 23.18], [-0.0, 4.33, 23.18], [3.22, 6.37, 23.18], [-3.22, 10.95, 23.18], [-0.11, 15.03, 23.18], [0.11, 2.29, 23.18], [-1.56, 13.0, 24.58], [1.56, 4.32, 24.58], [4.68, 6.49, 24.67], [1.56, 2.16, 24.67], [4.68, 8.65, 24.77], [-4.68, 8.67, 24.77], [1.56, 5.64, 26.04], [-1.55, 11.77, 26.1], [0.01, 17.3, 26.19], [-3.12, 8.66, 26.17], [0.04, 2.03, 26.1], [-0.12, 15.26, 26.31], [-3.17, 10.71, 26.05], [3.24, 6.65, 26.19], [-4.68, 8.79, 27.56], [4.69, 8.63, 27.65], [1.55, 2.28, 27.37], [4.58, 6.54, 27.74], [1.62, 4.32, 27.58], [-1.42, 13.06, 27.73], [-1.52, 9.83, 29.15], [1.63, 7.41, 29.28], [-3.07, 12.86, 28.98], [0.11, 4.4, 28.96], [3.24, 6.21, 29.22], [-3.18, 10.87, 28.82], [0.0, 15.02, 29.85], [0.15, 2.31, 29.08], [-1.65, 12.54, 30.46], [1.63, 4.27, 30.45], [-4.6, 9.78, 29.71], [-1.56, 6.55, 6.95], [-1.56, 8.45, 6.75], [1.56, 8.48, 6.79], [1.56, 14.41, 8.54], [-1.56, 2.84, 8.62], [0.04, 8.73, 8.03], [3.08, 8.73, 8.03], [0.08, 10.73, 8.26], [-0.11, 6.5, 8.17], [3.04, 10.73, 8.26], [-3.0, 6.5, 8.17], [1.56, 8.6, 9.55], [-1.56, 8.62, 9.5], [1.56, 10.8, 9.61], [-1.56, 6.6, 9.78], [1.56, 12.98, 9.83], [-1.56, 4.37, 9.83], [4.68, 9.83, 11.14], [-4.68, 7.49, 11.18], [3.12, 12.98, 11.22], [-0.0, 12.98, 11.22], [-3.03, 6.37, 11.21], [3.02, 10.94, 11.21], [-0.09, 6.37, 11.21], [0.1, 10.94, 11.21], [-1.56, 4.34, 12.61], [1.56, 12.98, 12.61], [-1.56, 6.49, 12.7], [1.56, 10.82, 12.7], [-1.56, 8.65, 12.8], [1.56, 8.67, 12.8], [1.56, 14.21, 14.2], [-1.56, 3.11, 14.2], [-0.0, 8.66, 14.2], [3.12, 8.66, 14.2], [0.11, 10.7, 14.2], [-0.11, 6.62, 14.2], [3.01, 10.7, 14.2], [-3.01, 6.62, 14.2], [1.56, 8.67, 15.6], [-1.56, 8.65, 15.6], [1.56, 10.82, 15.7], [-1.56, 6.49, 15.7], [1.56, 12.98, 15.79], [-1.56, 4.34, 15.79], [4.68, 9.88, 17.19], [-4.68, 7.44, 17.19], [-3.12, 4.33, 17.19], [-0.0, 12.99, 17.19], [-3.01, 6.37, 17.19], [3.01, 10.95, 17.19], [-0.11, 6.37, 17.19], [0.11, 10.95, 17.19], [-1.56, 4.34, 18.59], [1.56, 12.98, 18.59], [-1.56, 6.49, 18.69], [1.56, 10.82, 18.69], [-1.56, 8.65, 18.78], [1.56, 8.67, 18.78], [1.56, 14.21, 20.18], [-1.56, 3.11, 20.18], [-0.0, 8.66, 20.18], [3.12, 8.66, 20.18], [0.11, 10.7, 20.18], [-0.11, 6.62, 20.18], [3.01, 10.7, 20.18], [-3.01, 6.62, 20.18], [1.56, 8.67, 21.58], [-1.56, 8.65, 21.58], [1.56, 10.82, 21.68], [-1.56, 6.49, 21.68], [1.56, 12.98, 21.78], [-1.56, 4.34, 21.78], [4.68, 9.88, 23.18], [-4.68, 7.44, 23.18], [-3.12, 4.33, 23.18], [0.0, 12.99, 23.18], [-3.01, 6.37, 23.18], [3.01, 10.95, 23.18], [-0.11, 6.37, 23.18], [0.11, 10.95, 23.18], [-1.56, 4.34, 24.58], [1.56, 12.98, 24.58], [-1.56, 6.49, 24.67], [1.56, 10.82, 24.67], [-1.56, 8.65, 24.77], [1.56, 8.67, 24.77], [1.58, 14.23, 26.18], [-1.58, 3.11, 26.11], [0.0, 8.63, 26.15], [3.12, 8.68, 26.18], [0.07, 10.68, 26.1], [-0.13, 6.6, 26.17], [3.0, 10.73, 26.26], [-2.99, 6.62, 26.31], [1.57, 8.71, 27.56], [-1.54, 8.64, 27.57], [1.44, 10.96, 27.48], [-1.57, 6.56, 27.81], [1.65, 12.99, 27.85], [-1.58, 4.27, 27.76], [4.92, 9.64, 29.36], [-4.34, 7.34, 30.0], [3.25, 12.77, 29.25], [0.02, 13.02, 29.23], [-2.82, 6.15, 29.65], [3.3, 10.75, 29.84], [-0.02, 6.38, 29.07], [0.19, 10.93, 29.07], [-1.22, 4.31, 30.53], [1.61, 12.83, 30.47], [1.42, 9.74, 30.09], [2.6, 11.49, 43.65], [2.25, 9.09, 43.63], [1.22, 10.53, 41.59], [3.64, 10.04, 41.02], [-0.17, 9.56, 39.43], [2.26, 9.08, 38.77], [1.23, 10.52, 36.83], [3.66, 10.04, 36.76], [2.64, 11.44, 34.83], [2.3, 9.04, 34.04], [1.1, 10.51, 32.65], [0.84, 8.11, 32.01], [4.68, 8.6, 43.65], [4.33, 6.2, 43.63], [3.3, 7.64, 41.59], [-0.52, 15.82, 41.02], [1.91, 6.68, 39.43], [4.34, 6.2, 38.77], [3.29, 7.64, 36.8], [-0.53, 15.83, 36.77], [4.67, 8.61, 34.78], [4.28, 6.27, 34.09], [3.36, 7.67, 32.26], [2.93, 5.18, 31.89], [0.52, 14.38, 43.65], [0.17, 11.97, 43.63], [-0.86, 13.41, 41.59], [1.56, 12.93, 41.02], [-2.25, 12.45, 39.43], [0.18, 11.97, 38.77], [-0.87, 13.41, 36.82], [1.57, 12.93, 36.77], [0.49, 14.42, 34.83], [0.17, 11.95, 34.33], [-0.83, 13.42, 32.75], [-1.28, 11.07, 31.92], [-0.17, 9.56, 43.65], [-0.52, 7.16, 43.63], [-1.56, 8.6, 41.59], [0.87, 8.12, 41.02], [-2.94, 7.64, 39.43], [-0.51, 7.16, 38.77], [-1.55, 8.6, 36.82], [0.87, 8.12, 36.76], [-0.12, 9.55, 34.84], [-0.71, 7.3, 33.88], [-1.56, 8.66, 31.32], [-1.8, 6.11, 31.51], [1.91, 6.68, 43.65], [1.56, 4.28, 43.63], [0.52, 5.71, 41.59], [2.95, 5.23, 41.02], [-0.86, 4.75, 39.43], [1.56, 4.27, 38.77], [0.52, 5.72, 36.8], [2.94, 5.24, 36.76], [1.87, 6.68, 34.78], [1.57, 4.27, 34.17], [0.52, 5.76, 32.68], [0.21, 3.37, 31.89], [-2.25, 12.45, 43.65], [-2.6, 10.05, 43.63], [-3.63, 11.49, 41.59], [-1.21, 11.01, 41.02], [1.22, 1.86, 39.43], [-2.59, 10.04, 38.77], [-3.62, 11.48, 36.81], [-1.2, 11.0, 36.77], [-2.25, 12.44, 34.81], [-2.44, 9.91, 33.98], [-3.64, 11.42, 32.7], [-3.96, 9.04, 32.1], [-0.86, 4.75, 43.65], [-1.21, 2.35, 43.63], [-2.25, 3.79, 41.59], [0.18, 3.31, 41.02], [2.6, 11.49, 39.43], [-1.21, 2.35, 38.77], [-2.23, 3.79, 36.82], [0.19, 3.31, 36.76], [-0.85, 4.78, 34.81], [-1.12, 2.28, 34.03], [-2.26, 3.86, 32.78], [3.56, 10.19, 31.89], [1.22, 1.87, 43.65], [-5.37, 8.12, 43.63], [-0.17, 0.9, 41.59], [-3.98, 9.08, 41.02], [4.68, 8.6, 39.43], [-5.37, 8.12, 38.77], [-0.16, 0.91, 36.79], [-3.98, 9.09, 36.77], [1.27, 1.85, 34.8], [-5.45, 8.16, 34.01], [-0.25, 0.85, 32.08], [-0.4, 15.64, 31.67], [-2.94, 7.64, 43.65], [-3.29, 5.24, 43.63], [-4.33, 6.68, 41.59], [-1.9, 6.2, 41.02], [0.52, 14.37, 39.43], [-3.29, 5.23, 38.77], [-4.34, 6.68, 36.83], [-1.91, 6.21, 36.78], [-3.0, 7.64, 34.85], [-3.29, 5.24, 34.42], [-4.19, 6.65, 32.67], [1.58, 12.92, 32.32]], "relaxed_positions_A": [[4.68, 6.55, 6.95], [4.68, 8.45, 6.75], [-4.68, 8.48, 6.79], [1.56, 5.75, 8.54], [-1.56, 11.49, 8.62], [0.04, 0.07, 8.03], [-3.16, 8.73, 8.03], [0.08, 2.07, 8.26], [-0.11, 15.16, 8.17], [-3.2, 10.73, 8.26], [3.23, 6.5, 8.17], [-4.68, 8.6, 9.55], [4.68, 8.62, 9.5], [-4.68, 10.8, 9.61], [4.68, 6.6, 9.78], [1.56, 4.32, 9.83], [-1.56, 13.03, 9.83], [-1.56, 9.83, 11.14], [1.56, 7.49, 11.18], [-3.12, 12.98, 11.22], [-0.0, 4.32, 11.22], [3.21, 6.37, 11.21], [-3.22, 10.94, 11.21], [-0.09, 15.03, 11.21], [0.1, 2.28, 11.21], [-1.56, 13.0, 12.61], [1.56, 4.32, 12.61], [4.68, 6.49, 12.7], [1.56, 2.16, 12.7], [4.68, 8.65, 12.8], [-4.68, 8.67, 12.8], [1.56, 5.55, 14.2], [-1.56, 11.77, 14.2], [0.0, 0.0, 14.2], [-3.12, 8.66, 14.2], [0.11, 2.04, 14.2], [-0.11, 15.28, 14.2], [-3.22, 10.7, 14.2], [3.22, 6.62, 14.2], [-4.68, 8.67, 15.6], [4.68, 8.65, 15.6], [1.56, 2.16, 15.7], [4.68, 6.49, 15.7], [1.56, 4.32, 15.79], [-1.56, 13.0, 15.79], [-1.56, 9.88, 17.19], [1.56, 7.44, 17.19], [3.12, 4.33, 17.19], [0.0, 4.33, 17.19], [3.22, 6.37, 17.19], [-3.22, 10.95, 17.19], [-0.11, 15.03, 17.19], [0.11, 2.29, 17.19], [-1.56, 13.0, 18.59], [1.56, 4.32, 18.59], [4.68, 6.49, 18.69], [1.56, 2.16, 18.69], [4.68, 8.65, 18.78], [-4.68, 8.67, 18.78], [1.56, 5.55, 20.18], [-1.56, 11.77, 20.18], [0.0, 0.0, 20.18], [-3.12, 8.66, 20.18], [0.11, 2.04, 20.18], [-0.11, 15.28, 20.18], [-3.22, 10.7, 20.18], [3.22, 6.62, 20.18], [-4.68, 8.67, 21.58], [4.68, 8.65, 21.58], [1.56, 2.16, 21.68], [4.68, 6.49, 21.68], [1.56, 4.32, 21.78], [-1.56, 13.0, 21.78], [-1.56, 9.88, 23.18], [1.56, 7.44, 23.18], [3.12, 4.33, 23.18], [0.0, 4.33, 23.18], [3.22, 6.37, 23.18], [-3.22, 10.95, 23.18], [-0.11, 15.03, 23.18], [0.11, 2.29, 23.18], [-1.56, 13.0, 24.58], [1.56, 4.32, 24.58], [4.68, 6.49, 24.67], [1.56, 2.16, 24.67], [4.68, 8.65, 24.77], [-4.68, 8.67, 24.77], [1.56, 5.64, 26.07], [-1.55, 11.78, 26.12], [0.01, 17.28, 26.2], [-3.12, 8.66, 26.17], [0.04, 2.01, 26.08], [-0.13, 15.25, 26.29], [-3.17, 10.7, 26.05], [3.24, 6.65, 26.2], [-4.67, 8.74, 27.54], [4.69, 8.63, 27.64], [1.54, 2.24, 27.39], [4.59, 6.55, 27.8], [1.64, 4.3, 27.57], [-1.42, 13.07, 27.73], [-1.55, 9.81, 29.17], [1.64, 7.41, 29.34], [-3.07, 12.84, 28.97], [0.11, 4.41, 28.94], [3.24, 6.18, 29.27], [-3.21, 10.85, 28.84], [-0.02, 15.02, 29.78], [0.14, 2.34, 28.97], [-1.64, 12.53, 30.45], [1.63, 4.25, 30.43], [-4.67, 9.95, 29.89], [-1.56, 6.55, 6.95], [-1.56, 8.45, 6.75], [1.56, 8.48, 6.79], [1.56, 14.41, 8.54], [-1.56, 2.84, 8.62], [0.04, 8.73, 8.03], [3.08, 8.73, 8.03], [0.08, 10.73, 8.26], [-0.11, 6.5, 8.17], [3.04, 10.73, 8.26], [-3.0, 6.5, 8.17], [1.56, 8.6, 9.55], [-1.56, 8.62, 9.5], [1.56, 10.8, 9.61], [-1.56, 6.6, 9.78], [1.56, 12.98, 9.83], [-1.56, 4.37, 9.83], [4.68, 9.83, 11.14], [-4.68, 7.49, 11.18], [3.12, 12.98, 11.22], [-0.0, 12.98, 11.22], [-3.03, 6.37, 11.21], [3.02, 10.94, 11.21], [-0.09, 6.37, 11.21], [0.1, 10.94, 11.21], [-1.56, 4.34, 12.61], [1.56, 12.98, 12.61], [-1.56, 6.49, 12.7], [1.56, 10.82, 12.7], [-1.56, 8.65, 12.8], [1.56, 8.67, 12.8], [1.56, 14.21, 14.2], [-1.56, 3.11, 14.2], [0.0, 8.66, 14.2], [3.12, 8.66, 14.2], [0.11, 10.7, 14.2], [-0.11, 6.62, 14.2], [3.01, 10.7, 14.2], [-3.01, 6.62, 14.2], [1.56, 8.67, 15.6], [-1.56, 8.65, 15.6], [1.56, 10.82, 15.7], [-1.56, 6.49, 15.7], [1.56, 12.98, 15.79], [-1.56, 4.34, 15.79], [4.68, 9.88, 17.19], [-4.68, 7.44, 17.19], [-3.12, 4.33, 17.19], [0.0, 12.99, 17.19], [-3.01, 6.37, 17.19], [3.01, 10.95, 17.19], [-0.11, 6.37, 17.19], [0.11, 10.95, 17.19], [-1.56, 4.34, 18.59], [1.56, 12.98, 18.59], [-1.56, 6.49, 18.69], [1.56, 10.82, 18.69], [-1.56, 8.65, 18.78], [1.56, 8.67, 18.78], [1.56, 14.21, 20.18], [-1.56, 3.11, 20.18], [0.0, 8.66, 20.18], [3.12, 8.66, 20.18], [0.11, 10.7, 20.18], [-0.11, 6.62, 20.18], [3.01, 10.7, 20.18], [-3.01, 6.62, 20.18], [1.56, 8.67, 21.58], [-1.56, 8.65, 21.58], [1.56, 10.82, 21.68], [-1.56, 6.49, 21.68], [1.56, 12.98, 21.78], [-1.56, 4.34, 21.78], [4.68, 9.88, 23.18], [-4.68, 7.44, 23.18], [-3.12, 4.33, 23.18], [0.0, 12.99, 23.18], [-3.01, 6.37, 23.18], [3.01, 10.95, 23.18], [-0.11, 6.37, 23.18], [0.11, 10.95, 23.18], [-1.56, 4.34, 24.58], [1.56, 12.98, 24.58], [-1.56, 6.49, 24.67], [1.56, 10.82, 24.67], [-1.56, 8.65, 24.77], [1.56, 8.67, 24.77], [1.58, 14.23, 26.21], [-1.57, 3.12, 26.13], [0.01, 8.63, 26.17], [3.12, 8.68, 26.19], [0.07, 10.68, 26.09], [-0.12, 6.61, 26.14], [3.0, 10.73, 26.23], [-2.99, 6.62, 26.28], [1.57, 8.73, 27.56], [-1.55, 8.64, 27.57], [1.45, 10.97, 27.48], [-1.59, 6.56, 27.82], [1.65, 12.99, 27.84], [-1.59, 4.29, 27.74], [4.9, 9.69, 29.35], [-4.31, 7.4, 29.93], [3.25, 12.8, 29.24], [0.02, 13.01, 29.22], [-2.81, 6.16, 29.6], [3.25, 10.79, 29.73], [0.02, 6.38, 28.98], [0.17, 10.94, 29.03], [-1.2, 4.31, 30.51], [1.61, 12.86, 30.44], [1.4, 9.8, 30.08], [2.6, 11.49, 43.7], [2.25, 9.09, 43.68], [1.21, 10.53, 41.64], [3.64, 10.05, 41.08], [-0.17, 9.57, 39.48], [2.25, 9.09, 38.82], [1.22, 10.52, 36.86], [3.65, 10.05, 36.8], [2.64, 11.44, 34.83], [2.29, 9.06, 34.05], [1.11, 10.52, 32.65], [0.85, 8.14, 32.04], [4.68, 8.61, 43.7], [4.33, 6.2, 43.68], [3.29, 7.64, 41.64], [-0.52, 15.82, 41.08], [1.91, 6.68, 39.48], [4.33, 6.2, 38.82], [3.29, 7.64, 36.84], [-0.53, 15.83, 36.81], [4.67, 8.61, 34.84], [4.29, 6.26, 34.15], [3.37, 7.65, 32.37], [2.91, 5.21, 31.86], [0.52, 14.38, 43.7], [0.17, 11.98, 43.68], [-0.87, 13.42, 41.64], [1.56, 12.94, 41.08], [-2.25, 12.45, 39.48], [0.17, 11.97, 38.82], [-0.88, 13.42, 36.86], [1.56, 12.93, 36.82], [0.49, 14.43, 34.84], [0.17, 11.96, 34.32], [-0.84, 13.45, 32.76], [-1.28, 11.11, 31.95], [-0.17, 9.57, 43.7], [-0.52, 7.17, 43.68], [-1.56, 8.61, 41.64], [0.87, 8.12, 41.08], [-2.94, 7.64, 39.48], [-0.52, 7.16, 38.82], [-1.56, 8.6, 36.85], [0.86, 8.12, 36.79], [-0.13, 9.56, 34.86], [-0.69, 7.29, 33.91], [-1.54, 8.66, 31.38], [-1.8, 6.11, 31.54], [1.91, 6.68, 43.7], [1.55, 4.28, 43.68], [0.52, 5.72, 41.64], [2.95, 5.24, 41.08], [-0.86, 4.76, 39.48], [1.56, 4.28, 38.82], [0.51, 5.72, 36.84], [2.93, 5.24, 36.79], [1.87, 6.69, 34.78], [1.56, 4.29, 34.13], [0.52, 5.78, 32.65], [0.2, 3.37, 31.9], [-2.25, 12.46, 43.7], [-2.6, 10.05, 43.68], [-3.64, 11.49, 41.64], [-1.21, 11.01, 41.08], [1.21, 1.87, 39.48], [-2.6, 10.05, 38.82], [-3.63, 11.49, 36.84], [-1.21, 11.0, 36.81], [-2.26, 12.44, 34.83], [-2.47, 9.93, 34.03], [-3.65, 11.43, 32.68], [-3.93, 9.04, 32.12], [-0.87, 4.76, 43.7], [-1.22, 2.36, 43.68], [-2.25, 3.79, 41.64], [0.17, 3.31, 41.08], [2.6, 11.49, 39.48], [-1.21, 2.35, 38.82], [-2.23, 3.79, 36.85], [0.18, 3.31, 36.78], [-0.85, 4.77, 34.81], [-1.12, 2.24, 33.97], [-2.27, 3.83, 32.77], [3.56, 10.16, 31.84], [1.21, 1.87, 43.7], [-5.37, 8.13, 43.68], [-0.17, 0.91, 41.64], [-3.98, 9.09, 41.08], [4.68, 8.6, 39.48], [-5.37, 8.12, 38.82], [-0.17, 0.91, 36.84], [-3.99, 9.09, 36.8], [1.25, 1.86, 34.8], [-5.46, 8.18, 34.0], [-0.23, 0.87, 31.94], [-0.37, 15.64, 31.62], [-2.94, 7.64, 43.7], [-3.3, 5.24, 43.68], [-4.33, 6.68, 41.64], [-1.91, 6.2, 41.08], [0.52, 14.38, 39.48], [-3.29, 5.24, 38.82], [-4.34, 6.69, 36.87], [-1.9, 6.21, 36.81], [-3.0, 7.65, 34.88], [-3.29, 5.24, 34.38], [-4.2, 6.67, 32.65], [1.57, 12.93, 32.3]], "largest_force_eV_per_A": 0.061}, "notes_on_the_results": {"warnings": ["Zn₂SnO₄'s bare levels, and so the dipole, are those of its partly filled plane, and may be far from a real surface's. So may the line-up, where the crystals hardly bond.", "The Fermi level has reached r²SCAN's own conduction band, whose carriers hold it back, so the barriers are less sure. The edges are read just behind the relaxed atoms.", "A negative barrier's size isn't reliable, since the edges were corrected after the charge had settled, and the k-mesh misses the band's extremum. It means that there is little or no barrier, and that the other is about the gap.", "The joined cell has rearranged, moving an atom of Si in TiSi₂ by 1.2 Å, and another search could end elsewhere.", "Alone, the slab of TiSi₂ has rearranged, moving an atom of Si by 1.5 Å, much as in the joined cell. Its bare levels are that slab's, and the work is measured against it."]}, "run_times": ["structure search with the learned potential PET-MAD and D3 (332 atoms): 1,945 s on 16 vCPUs (AMD EPYC).", "r²SCAN+rVV10 potentials and edges of a bulk crystal in our DFT code (14 atoms): 10 s on 16 vCPUs (AMD EPYC).", "HSE06 band edges of a bulk crystal in our DFT code (14 atoms): 15 s on 16 vCPUs (AMD EPYC).", "r²SCAN+rVV10 relaxation of a slab in our DFT code, 7 runs (108 to 332 atoms): 106 to 2,079 s each on 16 vCPUs (AMD EPYC).", "r²SCAN+rVV10 single point of a slab in our DFT code, 7 runs (108 to 332 atoms): 35 to 448 s each on 16 vCPUs (AMD EPYC)."]}